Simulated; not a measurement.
{"series": "Wet etching by HF₂⁻, with 6 further water molecules: Si–OSiH₃, with F or OSiH₃ on the centre", "what_changes": "the number of OSiH₃ groups on the centre", "about": "These values are gathered from the members' own records, and the series may have further members that aren't given here. A pair of members is compared in the methods that have both. The methods disagree on it if two put it in opposite orders, each by more than any stated margin, and it's otherwise too close to tell if one is within that margin. Signs are counted likewise. A percentage is null where the mean size is within the margin. Agreement between methods doesn't show that they're right.", "quantities": [{"quantity": "the free-energy barrier at 25 °C, in kJ/mol, as the largest rise from the separate reactants, their complex or an intermediate", "methods_and_checks": ["Each cluster is a free molecule, whose name gives the bond that breaks after a dash, or as atoms 1 and 2 of its SMILES, and one step's rate isn't a film's etch rate. The functionals' values are def2-TZVPD single points by PySCF 2.15.1, in SMD water unless another continuum is named, on B3LYP-D4's structures, which a learned potential proposed, and with B3LYP-D4's vibrations. Any CCSD(T) is Psi4 1.11's DLPNO, with MP2's correction to the basis limit and ωB97M-V's solvation. The separate reactants are the cluster alone, and the etchant with its waters, each at 1 mol/L but for water, which is pure. Every method's barrier is along the path whose top is the lowest found by ωB97M-V, though it may start from a minimum beside that path, and every method's highest free energy is on that same path, which needn't be the lowest by the other methods. These calculations missed their check against measurements. ωB97M-V's barriers are 13 kJ/mol (17%) off on average for molecules in water, and order 49 of 53 clearly different pairs rightly, but its differences are about as far off as the measured ones are large. Against films' etch rates it's 27 kJ/mol (30%) off for Si, Ge and their compounds, and 44 (54%) too low for metals' oxides. It orders only 24 of 35 clear pairs of films rightly, and wrongly makes nitride faster than silica in dilute HF, and Ge slower than Si in H₂O₂."], "members": [{"member": "SiF₃–OSiH₃", "note": "Associative.", "ωB97M-V": 29.4, "PBE0-D3(BJ)": 36.3, "r²SCAN-D4": 31.5, "LC-ωPBE-D3(BJ)": 31.8, "ωB97M-V in C-PCM": 35.3}, {"member": "Si(OSiH₃)F₂–OSiH₃", "note": "Associative.", "ωB97M-V": 30.8, "PBE0-D3(BJ)": 41.9, "r²SCAN-D4": 29.4, "LC-ωPBE-D3(BJ)": 37.2, "ωB97M-V in C-PCM": 39.6}], "agreement": {"margin": 4.0, "all methods": {"on_each_member's_sign": {"agree": 2, "disagree": 0}, "on_each_pair's_order": {"agree": 0, "disagree": 0, "too_close_to_tell": 1}}, "PBE0-D3(BJ) against ωB97M-V": {"on_each_member's_sign": {"agree": 2, "disagree": 0}, "on_each_pair's_order": {"agree": 0, "disagree": 0, "too_close_to_tell": 1}, "mean_difference": 9.0, "mean_absolute_difference_as_percent_of_the_mean_size": 29.9, "mean_absolute_difference_in_changes_between_members_as_percent_of_their_mean_size": null}, "r²SCAN-D4 against ωB97M-V": {"on_each_member's_sign": {"agree": 2, "disagree": 0}, "on_each_pair's_order": {"agree": 0, "disagree": 0, "too_close_to_tell": 1}, "mean_difference": 0.35, "mean_absolute_difference_as_percent_of_the_mean_size": 5.8, "mean_absolute_difference_in_changes_between_members_as_percent_of_their_mean_size": null}, "LC-ωPBE-D3(BJ) against ωB97M-V": {"on_each_member's_sign": {"agree": 2, "disagree": 0}, "on_each_pair's_order": {"agree": 0, "disagree": 0, "too_close_to_tell": 1}, "mean_difference": 4.4, "mean_absolute_difference_as_percent_of_the_mean_size": 14.6, "mean_absolute_difference_in_changes_between_members_as_percent_of_their_mean_size": null}, "ωB97M-V in C-PCM against ωB97M-V": {"on_each_member's_sign": {"agree": 2, "disagree": 0}, "on_each_pair's_order": {"agree": 0, "disagree": 0, "too_close_to_tell": 1}, "mean_difference": 7.35, "mean_absolute_difference_as_percent_of_the_mean_size": 24.4, "mean_absolute_difference_in_changes_between_members_as_percent_of_their_mean_size": null}}}, {"quantity": "the path's highest free energy above the separate reactants at 25 °C, in kJ/mol", "methods_and_checks": ["Each cluster is a free molecule, whose name gives the bond that breaks after a dash, or as atoms 1 and 2 of its SMILES, and one step's rate isn't a film's etch rate. The functionals' values are def2-TZVPD single points by PySCF 2.15.1, in SMD water unless another continuum is named, on B3LYP-D4's structures, which a learned potential proposed, and with B3LYP-D4's vibrations. Any CCSD(T) is Psi4 1.11's DLPNO, with MP2's correction to the basis limit and ωB97M-V's solvation. The separate reactants are the cluster alone, and the etchant with its waters, each at 1 mol/L but for water, which is pure. Every method's barrier is along the path whose top is the lowest found by ωB97M-V, though it may start from a minimum beside that path, and every method's highest free energy is on that same path, which needn't be the lowest by the other methods. These calculations missed their check against measurements. ωB97M-V's barriers are 13 kJ/mol (17%) off on average for molecules in water, and order 49 of 53 clearly different pairs rightly, but its differences are about as far off as the measured ones are large. Against films' etch rates it's 27 kJ/mol (30%) off for Si, Ge and their compounds, and 44 (54%) too low for metals' oxides. It orders only 24 of 35 clear pairs of films rightly, and wrongly makes nitride faster than silica in dilute HF, and Ge slower than Si in H₂O₂."], "members": [{"member": "SiF₃–OSiH₃", "ωB97M-V": 29.4, "PBE0-D3(BJ)": 36.3, "r²SCAN-D4": 31.5, "LC-ωPBE-D3(BJ)": 31.8, "ωB97M-V in C-PCM": 35.3}, {"member": "Si(OSiH₃)F₂–OSiH₃", "ωB97M-V": 30.8, "PBE0-D3(BJ)": 41.9, "r²SCAN-D4": 29.4, "LC-ωPBE-D3(BJ)": 37.2, "ωB97M-V in C-PCM": 39.6}], "agreement": {"margin": 4.0, "all methods": {"on_each_member's_sign": {"agree": 2, "disagree": 0}, "on_each_pair's_order": {"agree": 0, "disagree": 0, "too_close_to_tell": 1}}, "PBE0-D3(BJ) against ωB97M-V": {"on_each_member's_sign": {"agree": 2, "disagree": 0}, "on_each_pair's_order": {"agree": 0, "disagree": 0, "too_close_to_tell": 1}, "mean_difference": 9.0, "mean_absolute_difference_as_percent_of_the_mean_size": 29.9, "mean_absolute_difference_in_changes_between_members_as_percent_of_their_mean_size": null}, "r²SCAN-D4 against ωB97M-V": {"on_each_member's_sign": {"agree": 2, "disagree": 0}, "on_each_pair's_order": {"agree": 0, "disagree": 0, "too_close_to_tell": 1}, "mean_difference": 0.35, "mean_absolute_difference_as_percent_of_the_mean_size": 5.8, "mean_absolute_difference_in_changes_between_members_as_percent_of_their_mean_size": null}, "LC-ωPBE-D3(BJ) against ωB97M-V": {"on_each_member's_sign": {"agree": 2, "disagree": 0}, "on_each_pair's_order": {"agree": 0, "disagree": 0, "too_close_to_tell": 1}, "mean_difference": 4.4, "mean_absolute_difference_as_percent_of_the_mean_size": 14.6, "mean_absolute_difference_in_changes_between_members_as_percent_of_their_mean_size": null}, "ωB97M-V in C-PCM against ωB97M-V": {"on_each_member's_sign": {"agree": 2, "disagree": 0}, "on_each_pair's_order": {"agree": 0, "disagree": 0, "too_close_to_tell": 1}, "mean_difference": 7.35, "mean_absolute_difference_as_percent_of_the_mean_size": 24.4, "mean_absolute_difference_in_changes_between_members_as_percent_of_their_mean_size": null}}}]}